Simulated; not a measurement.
{"formula": "La7MgNi2", "space_group": "P4/mbm", "property": "Bader charges", "method": {"name": "r²SCAN, with Bader's analysis of the density", "program": "our DFT code", "known_error": "In our tests on over 100 crystals, our DFT code's and VASP's mean charges of an element differed by 0.01 e in the median, and by about 0.3 e at most, in perchlorates, where our DFT code's match a calculation with all the electrons."}, "notes": ["Sites are numbered by element in the order of the structure's list, and are given only where an element's atoms differ by 0.05 e or more.", "A Bader charge is not an oxidation state: in a salt it's usually smaller, and in an alloy it also counts how the atoms share the space.", "Our own script averages the atoms' charges, and gives any maximum of the density on a bond between two like atoms of a non-metal or metalloid to those atoms.", "Electrons between the atoms, as in an electride, count as an atom's unless the density has a maximum there."], "values": {"mean_charges_e": {"La": 0.59, "Mg": -0.87, "Ni": -1.62}, "charges_of_unlike_sites_e": {"La1": 0.73, "La2": 0.28, "La3": 0.71}, "mean_basin_volumes_Å3": {"La": 31.8, "Mg": 34.6, "Ni": 25.4}}, "structure": {"cell": {"a": 12.666, "c": 3.838}, "sites": [["La", "2c", 0, 0.5, 0.5], ["La", "4g", 0.1752, 0.6752, 0], ["La", "8j", 0.0691, 0.2174, 0.5], ["Mg", "2a", 0, 0, 0], ["Ni", "4g", 0.3765, 0.8765, 0]], "relaxed_in": "r²SCAN", "starting_structure": "a guess, made by putting other elements into another crystal's structure, and relaxing or resizing it with learned potentials"}, "ground_state": {"method": "r²SCAN", "program": "our DFT code", "energy_above_hull_meV_per_atom": 17, "magnetic_order": "none"}, "run_times": {"this_property": ["Our DFT code, r²SCAN single point with Bader charges (20 atoms, 144 k-points): 22 s on 16 vCPUs (AMD EPYC)."]}}